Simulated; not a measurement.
{"series": "Thermal ALD from MoCl4 and NH3 and then H2", "what_changes": "the film or its face", "about": "These values are gathered from the members' own records, and the series may have further members that aren't given here. A pair of members is compared in the methods that have both. The methods disagree on it if two put it in opposite orders, each by more than any stated margin, and it's otherwise too close to tell if one is within that margin. Signs are counted likewise. A percentage is null where the mean size is within the margin. Agreement between methods doesn't show that they're right.", "quantities": [{"quantity": "the width of the film's window of self-limited growth up to 400 °C, in K (25 for each temperature in it)", "methods_and_checks": ["Our own mean-field simulations of thermal ALD on one face of the film, every 25 °C from 50 to 650 °C, with rate constants from plane-wave DFT: rev-vdW-DF2's structures and vibrations, and each functional's single points. Doses are 10 Pa of the precursor for 2 s and 100 Pa of each co-reactant for 10 s. optB88-vdW is close kin to rev-vdW-DF2, and RPBE has no dispersion, which can give a molecule a false barrier to landing. The model has only the film's own surface and buries free carbon only where a quantity says so, so it can miss the decomposition that ends a real window. It assumes that by-products never return, so that an uphill cycle can run, that a dose of Si or B limits itself, and that just one layer of a compound film can react in a cycle, and mixes freely. It also assumes that H and a co-reactant's own species don't crowd the precursor's, though in DFT's layers they do. Many windows rest on that, so a note gives rev-vdW-DF2's value with shared crowding where it differs. Each cycle has its own list of steps, whose choice can change a carbon-bearing precursor's growth hundreds of times, and decide whether there is any. A full layer can jam, since a step's products need their whole size in it, which can give a false lack of growth. Growth can be very sensitive to those sizes: making one residue 7% smaller cut one cycle's a hundredfold, and giving fragments that differ only in H their own sizes, in place of one, moved some onsets by over 200 K, in several functionals alike. Growth counts as the film's where it's near its composition, the precursor doesn't go on depositing with its residues, and no one foreign solid stays favoured, with over one atom a nm² of its foreign elements on the face, through all the doses (in unlimited growth, the precursor's) of the last cycle, or of most of the last ones where they swing. One usually is after some dose, so a real film may be impure. Growth doesn't count as self-limited where a longer dose of the precursor, or of a co-reactant with Al or Zn, was found to raise the deposit steeply, to several layers. All four functionals put every checked deposition from a halide, a carbonyl or RuO4 too far uphill, by about half of its enthalpy's mean size, so a lack of growth, or etching, may be false even where they agree. This model missed our pass mark against published processes (70% of each outcome right, and temperatures within 50 K, better than guessing their median and 75% in order). So did an earlier version, whose cases guided its changes. It ran at its own doses, on flat faces, and is fitted to no case, but wasn't built blind to any. Growth counted, self-limited or not, at any temperature that the paper tried, unless one foreign solid stayed favoured. The figures are rev-vdW-DF2's. Its new cases are too few for a pass. Of 6 processes that grew the metal, it grew it in 3, but all of those are just old cases with one more dose. In 6 that grew an oxide or a nitride, it grew no metal, but nothing else either. For 7 precursors, its temperatures of decomposition were a mean 219 K from the published ones (42% of the absolute temperature; +162 K with its sign), or 120 K (23%; +40 K) if their carbon can become graphite, against 85 K for guessing their median. Many of the published ones are only upper bounds, and one is disputed. On the old cases, which are no test of the changes, it grew the metal in 19 of the 24 that did (RPBE in 4, and rev-vdW-DF2 in 2 if every adsorbate crowds every other), and wrongly in 3 of the 11 that didn't. It was off by 78 K (16%; +58 K) in 18 lowest reported temperatures of growth, against 47 K for guessing, and by 267 K (50%; +255 K) in 8 of decomposition, or 126 K (24%; +37 K) with graphite, against 86 K. Temperatures outside 50 to 650 °C count as those ends, and without graphite 9 of the 15 precursors didn't decompose below 650 °C. Most of the processes that grew the metal burn the ligands of Ru, Rh or Ir, and none confirms the model's growth from a chloride, or of a silicide or an aluminide. The model also missed our pass mark on published processes for Co, Cu, Ni, Pt, W and four nitrides, with no silicide or aluminide among them. They were listed beforehand, but the model was then changed after runs on closely related cycles, and a few weren't calculated. In rev-vdW-DF2 it grew the metal in 13 of 15 that did (7 if every adsorbate crowds every other, and 4 in RPBE), though two of those were only a Cu precursor's own decomposition. The count stayed at 13 until more of nitrogen's steps were added, which made it 14, but that came after these results had been seen, so the gain is no test. It grew the metal in just 2 of 12 more that had been set aside as poorer tests. It grew a conducting nitride in 2 of 10 that did, and only from 450 °C. Of 28 that gave an oxide, another nitride or nothing, it wrongly grew the conductor in 11 (4 with that crowding), and nothing in 14. With O₂ or O₃ as the only co-reactant, all 12 processes of Co, Cu, Ni and W really gave oxides, but it gave the metal in 7. It was off by a mean 122 K (23% of the absolute temperature; +89 K with its sign) in 11 lowest reported temperatures of growth, most of all on the nitrides, against 79 K for guessing their median. In 11 temperatures of decomposition, many only bounds and none on Cu or Ni, it was off by 264 K (51%; +264 K), or 135 K (26%; +84 K) with graphite, against 66 K. Those figures count as 650 °C the 2 that didn't grow below that, and the 7 that didn't decompose (1 with graphite)."], "members": [{"member": "Mo(110)", "note": "MoCl3 leaves as fast as its vapour pressure in the model allows at 350 to 400 °C in r²SCAN+rVV10; 375 °C in optB88-vdW. That rate is an upper bound, and the pressure can be several powers of ten off, so any etching, onset or end of growth there is unsure. Up to 400 °C the film is etched as MoCl3 in only some functionals (400 °C in RPBE), so that may be their error. At 400 °C that gas's vapour pressure is about 1e-3 Pa in rev-vdW-DF2, 1e-4 Pa in r²SCAN+rVV10, 1e-4 Pa in optB88-vdW and 1e8 Pa in RPBE.", "rev-vdW-DF2": 0.0, "r²SCAN+rVV10": 0.0, "optB88-vdW": 0.0, "RPBE": 25.0}, {"member": "β-Mo₂N(001)", "note": "On a nitride the model has only some of the states through which a real cycle may run, and the metal has to lose its halogens and organic ligands before it joins the film. That can decide the outcome, so a lack of growth may be false. In rev-vdW-DF2 a deposit of another composition grows at 400 to 625 °C, which doesn't count as the film. At 400 °C the solids gain 1.0 N for each Mo. MoCl3 leaves as fast as its vapour pressure in the model allows at 350 to 375 °C in r²SCAN+rVV10. That rate is an upper bound, and the pressure can be several powers of ten off, so any etching, onset or end of growth there is unsure. Near or below the simulated amounts of N*, DFT's layers rebuild the face or react, so their saturation is unsure, and a real face may go on reacting.", "rev-vdW-DF2": 0.0, "r²SCAN+rVV10": 0.0, "optB88-vdW": 0.0, "RPBE": 0.0}], "agreement": {"margin": 25.0, "all methods but RPBE": {"on_each_member's_sign": {"agree": 0, "disagree": 0, "too_close_to_tell": 2}, "on_each_pair's_order": {"agree": 0, "disagree": 0, "too_close_to_tell": 1}}, "all methods": {"on_each_member's_sign": {"agree": 0, "disagree": 0, "too_close_to_tell": 2}, "on_each_pair's_order": {"agree": 0, "disagree": 0, "too_close_to_tell": 1}}, "r²SCAN+rVV10 against rev-vdW-DF2": {"on_each_member's_sign": {"agree": 0, "disagree": 0, "too_close_to_tell": 2}, "on_each_pair's_order": {"agree": 0, "disagree": 0, "too_close_to_tell": 1}, "mean_difference": 0.0, "mean_absolute_difference_as_percent_of_the_mean_size": null, "mean_absolute_difference_in_changes_between_members_as_percent_of_their_mean_size": null}, "optB88-vdW against rev-vdW-DF2": {"on_each_member's_sign": {"agree": 0, "disagree": 0, "too_close_to_tell": 2}, "on_each_pair's_order": {"agree": 0, "disagree": 0, "too_close_to_tell": 1}, "mean_difference": 0.0, "mean_absolute_difference_as_percent_of_the_mean_size": null, "mean_absolute_difference_in_changes_between_members_as_percent_of_their_mean_size": null}, "RPBE against rev-vdW-DF2": {"on_each_member's_sign": {"agree": 0, "disagree": 0, "too_close_to_tell": 2}, "on_each_pair's_order": {"agree": 0, "disagree": 0, "too_close_to_tell": 1}, "mean_difference": 12.5, "mean_absolute_difference_as_percent_of_the_mean_size": null, "mean_absolute_difference_in_changes_between_members_as_percent_of_their_mean_size": null}}}]}